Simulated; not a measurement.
{"series": "Ordered monolayers: R–SH → RS* + H*; bare monoclinic ZrO₂(-111); 4.51 molecules per nm²", "what_changes": "the tail", "about": "These values are gathered from the members' own records, and the series may have further members that aren't given here. A pair of members is compared in the methods that have both. The methods disagree on it if two put it in opposite orders, each by more than any stated margin, and it's otherwise too close to tell if one is within that margin. Signs are counted likewise. A percentage is null where the mean size is within the margin. Agreement between methods doesn't show that they're right.", "quantities": [{"quantity": "the energy of the equation, per molecule, in eV", "methods_and_checks": ["Plane-wave PAW DFT in VASP 6.6.1, at 0 K with no vibrations. rev-vdW-DF2 relaxed the structures, and r²SCAN+rVV10, optB88-vdW and BEEF-vdW are single points on those. These calculations missed our marks against measured monolayers, as their changes of work function are off by 69 to 87%, mostly too negative, and their energies are unchecked. A second, harder search of 55 random layers found a packing over 0.1 eV lower for 3 of them, by up to 0.3 eV (16%). It moved their changes of work function, which depend strongly on the packing, by about 0.14 eV (12%) on average, and by up to 1.6 eV."], "members": [{"member": "R = ethyl", "note": "Protons moved as it relaxed. In each cell the molecules have given 1 to the face, where by the equation they give 2. The values are of the relaxed structure.", "rev-vdW-DF2": -1.21, "r²SCAN+rVV10": -1.35, "optB88-vdW": -1.31, "BEEF-vdW": -0.81}, {"member": "R = butyl", "note": "Protons moved as it relaxed. In each cell the molecules have given 1 to the face, where by the equation they give 2. The values are of the relaxed structure.", "rev-vdW-DF2": -1.35, "r²SCAN+rVV10": -1.49, "optB88-vdW": -1.52, "BEEF-vdW": -0.9}, {"member": "R = phenyl", "note": "Protons moved as it relaxed. In each cell the molecules have given 1 to the face, where by the equation they give 2. The values are of the relaxed structure.", "rev-vdW-DF2": -1.29, "r²SCAN+rVV10": -1.44, "optB88-vdW": -1.49, "BEEF-vdW": -0.78}, {"member": "R = benzyl", "note": "Protons moved as it relaxed. In each cell the molecules have given 1 to the face, where by the equation they give 2. The values are of the relaxed structure.", "rev-vdW-DF2": -1.47, "r²SCAN+rVV10": -1.64, "optB88-vdW": -1.69, "BEEF-vdW": -0.97}, {"member": "R = octyl", "note": "Protons moved as it relaxed. In each cell the molecules have given 1 to the face, where by the equation they give 2. The values are of the relaxed structure.", "rev-vdW-DF2": -1.67, "r²SCAN+rVV10": -1.81, "optB88-vdW": -2.0, "BEEF-vdW": -1.07}, {"member": "R = 11-aminoundecyl", "note": "Protons moved as it relaxed. In each cell the molecules have given 1 to the face, where by the equation they give 2. The values are of the relaxed structure.", "rev-vdW-DF2": -2.06, "r²SCAN+rVV10": -2.22, "optB88-vdW": -2.52, "BEEF-vdW": -1.3}, {"member": "R = 11-hydroxyundecyl", "note": "Protons moved as it relaxed. In each cell the molecules have given 1 to the face, where by the equation they give 2. The values are of the relaxed structure.", "rev-vdW-DF2": -2.07, "r²SCAN+rVV10": -2.23, "optB88-vdW": -2.52, "BEEF-vdW": -1.32}, {"member": "R = undec-10-enyl", "note": "Protons moved as it relaxed. In each cell the molecules have given 1 to the face, where by the equation they give 2. The values are of the relaxed structure.", "rev-vdW-DF2": -1.87, "r²SCAN+rVV10": -2.04, "optB88-vdW": -2.29, "BEEF-vdW": -1.15}, {"member": "R = undecyl", "note": "Protons moved as it relaxed. In each cell the molecules have given 1 to the face, where by the equation they give 2. The values are of the relaxed structure.", "rev-vdW-DF2": -1.94, "r²SCAN+rVV10": -2.1, "optB88-vdW": -2.38, "BEEF-vdW": -1.23}, {"member": "R = 12,12,12-trifluorododecyl", "note": "Protons moved as it relaxed. In each cell the molecules have given 1 to the face, where by the equation they give 2. The values are of the relaxed structure.", "rev-vdW-DF2": -1.79, "r²SCAN+rVV10": -2.02, "optB88-vdW": -2.29, "BEEF-vdW": -1.05}, {"member": "R = biphenyl-4-yl", "note": "Protons moved as it relaxed. In each cell the molecules have given 1 to the face, where by the equation they give 2. The values are of the relaxed structure.", "rev-vdW-DF2": -1.6, "r²SCAN+rVV10": -1.77, "optB88-vdW": -1.93, "BEEF-vdW": -1.02}, {"member": "R = octadecyl", "note": "Protons moved as it relaxed. In each cell the molecules have given 1 to the face, where by the equation they give 2. The values are of the relaxed structure.", "rev-vdW-DF2": -2.53, "r²SCAN+rVV10": -2.71, "optB88-vdW": -3.22, "BEEF-vdW": -1.59}], "agreement": {"margin": 0.1, "all methods": {"on_each_member's_sign": {"agree": 12, "disagree": 0}, "on_each_pair's_order": {"agree": 49, "disagree": 0, "too_close_to_tell": 17}}, "r²SCAN+rVV10 against rev-vdW-DF2": {"on_each_member's_sign": {"agree": 12, "disagree": 0}, "on_each_pair's_order": {"agree": 59, "disagree": 0, "too_close_to_tell": 7}, "mean_difference": -0.164, "mean_absolute_difference_as_percent_of_the_mean_size": 9.4, "mean_absolute_difference_in_changes_between_members_as_percent_of_their_mean_size": 5.7}, "optB88-vdW against rev-vdW-DF2": {"on_each_member's_sign": {"agree": 12, "disagree": 0}, "on_each_pair's_order": {"agree": 59, "disagree": 0, "too_close_to_tell": 7}, "mean_difference": -0.359, "mean_absolute_difference_as_percent_of_the_mean_size": 20.7, "mean_absolute_difference_in_changes_between_members_as_percent_of_their_mean_size": 43.1}, "BEEF-vdW against rev-vdW-DF2": {"on_each_member's_sign": {"agree": 12, "disagree": 0}, "on_each_pair's_order": {"agree": 50, "disagree": 0, "too_close_to_tell": 16}, "mean_difference": 0.638, "mean_absolute_difference_as_percent_of_the_mean_size": 36.7, "mean_absolute_difference_in_changes_between_members_as_percent_of_their_mean_size": 40.8}}}, {"quantity": "the change of work function, in eV", "methods_and_checks": ["Plane-wave PAW DFT in VASP 6.6.1, at 0 K with no vibrations. rev-vdW-DF2 relaxed the structures, and r²SCAN+rVV10, optB88-vdW and BEEF-vdW are single points on those. These calculations missed our marks against measured monolayers, as their changes of work function are off by 69 to 87%, mostly too negative, and their energies are unchecked. A second, harder search of 55 random layers found a packing over 0.1 eV lower for 3 of them, by up to 0.3 eV (16%). It moved their changes of work function, which depend strongly on the packing, by about 0.14 eV (12%) on average, and by up to 1.6 eV."], "members": [{"member": "R = ethyl", "note": "Protons moved as it relaxed. In each cell the molecules have given 1 to the face, where by the equation they give 2. The values are of the relaxed structure.", "rev-vdW-DF2": -1.44, "r²SCAN+rVV10": -1.44, "optB88-vdW": -1.43, "BEEF-vdW": -1.35}, {"member": "R = butyl", "note": "Protons moved as it relaxed. In each cell the molecules have given 1 to the face, where by the equation they give 2. The values are of the relaxed structure.", "rev-vdW-DF2": -1.39, "r²SCAN+rVV10": -1.38, "optB88-vdW": -1.38, "BEEF-vdW": -1.32}, {"member": "R = phenyl", "note": "Protons moved as it relaxed. In each cell the molecules have given 1 to the face, where by the equation they give 2. The values are of the relaxed structure.", "rev-vdW-DF2": -1.02, "r²SCAN+rVV10": -0.99, "optB88-vdW": -1.0, "BEEF-vdW": -0.92}, {"member": "R = benzyl", "note": "Protons moved as it relaxed. In each cell the molecules have given 1 to the face, where by the equation they give 2. The values are of the relaxed structure.", "rev-vdW-DF2": -1.27, "r²SCAN+rVV10": -1.25, "optB88-vdW": -1.26, "BEEF-vdW": -1.2}, {"member": "R = octyl", "note": "Protons moved as it relaxed. In each cell the molecules have given 1 to the face, where by the equation they give 2. The values are of the relaxed structure.", "rev-vdW-DF2": -0.56, "r²SCAN+rVV10": -0.51, "optB88-vdW": -0.56, "BEEF-vdW": -0.5}, {"member": "R = 11-aminoundecyl", "note": "Protons moved as it relaxed. In each cell the molecules have given 1 to the face, where by the equation they give 2. The values are of the relaxed structure.", "rev-vdW-DF2": -0.31, "r²SCAN+rVV10": -0.27, "optB88-vdW": -0.29, "BEEF-vdW": -0.25}, {"member": "R = 11-hydroxyundecyl", "note": "Protons moved as it relaxed. In each cell the molecules have given 1 to the face, where by the equation they give 2. The values are of the relaxed structure.", "rev-vdW-DF2": 0.05, "r²SCAN+rVV10": 0.09, "optB88-vdW": 0.07, "BEEF-vdW": 0.13}, {"member": "R = undec-10-enyl", "note": "Protons moved as it relaxed. In each cell the molecules have given 1 to the face, where by the equation they give 2. The values are of the relaxed structure.", "rev-vdW-DF2": -0.35, "r²SCAN+rVV10": -0.29, "optB88-vdW": -0.35, "BEEF-vdW": -0.29}, {"member": "R = undecyl", "note": "Protons moved as it relaxed. In each cell the molecules have given 1 to the face, where by the equation they give 2. The values are of the relaxed structure.", "rev-vdW-DF2": -0.67, "r²SCAN+rVV10": -0.61, "optB88-vdW": -0.66, "BEEF-vdW": -0.61}, {"member": "R = 12,12,12-trifluorododecyl", "note": "Protons moved as it relaxed. In each cell the molecules have given 1 to the face, where by the equation they give 2. The values are of the relaxed structure.", "rev-vdW-DF2": 0.86, "r²SCAN+rVV10": 0.92, "optB88-vdW": 0.88, "BEEF-vdW": 0.97}, {"member": "R = biphenyl-4-yl", "note": "Protons moved as it relaxed. In each cell the molecules have given 1 to the face, where by the equation they give 2. The values are of the relaxed structure.", "rev-vdW-DF2": -1.03, "r²SCAN+rVV10": -1.02, "optB88-vdW": -1.02, "BEEF-vdW": -0.93}, {"member": "R = octadecyl", "note": "Protons moved as it relaxed. In each cell the molecules have given 1 to the face, where by the equation they give 2. The values are of the relaxed structure.", "rev-vdW-DF2": -0.54, "r²SCAN+rVV10": -0.49, "optB88-vdW": -0.54, "BEEF-vdW": -0.48}], "agreement": {"margin": 0.3, "all methods": {"on_each_member's_sign": {"agree": 9, "disagree": 0, "too_close_to_tell": 3}, "on_each_pair's_order": {"agree": 52, "disagree": 0, "too_close_to_tell": 14}}, "r²SCAN+rVV10 against rev-vdW-DF2": {"on_each_member's_sign": {"agree": 9, "disagree": 0, "too_close_to_tell": 3}, "on_each_pair's_order": {"agree": 52, "disagree": 0, "too_close_to_tell": 14}, "mean_difference": 0.0358, "mean_absolute_difference_as_percent_of_the_mean_size": 4.5, "mean_absolute_difference_in_changes_between_members_as_percent_of_their_mean_size": 3.3}, "optB88-vdW against rev-vdW-DF2": {"on_each_member's_sign": {"agree": 10, "disagree": 0, "too_close_to_tell": 2}, "on_each_pair's_order": {"agree": 52, "disagree": 0, "too_close_to_tell": 14}, "mean_difference": 0.0108, "mean_absolute_difference_as_percent_of_the_mean_size": 1.4, "mean_absolute_difference_in_changes_between_members_as_percent_of_their_mean_size": 1.2}, "BEEF-vdW against rev-vdW-DF2": {"on_each_member's_sign": {"agree": 9, "disagree": 0, "too_close_to_tell": 3}, "on_each_pair's_order": {"agree": 52, "disagree": 0, "too_close_to_tell": 14}, "mean_difference": 0.0767, "mean_absolute_difference_as_percent_of_the_mean_size": 9.7, "mean_absolute_difference_in_changes_between_members_as_percent_of_their_mean_size": 2.8}}}]}